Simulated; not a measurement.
{"material": "P-42₁c Pd₄Se(100) on C2/m As₂Te₃(001)", "family": "metals on semiconductors and insulators", "design": {"substrate": "As2Te3", "film": "Pd4Se", "fit": 1}, "method": "One abrupt interface between two stoichiometric slabs in vacuum, at 0 K, with the film strained to the substrate. Indices are on the axes of each space group's standard setting. Each crystal was relaxed beforehand in r²SCAN+rVV10 in VASP. The learned potential PET-MAD ranked its faces and endings, and with D3 chose the arrangement, and but for magnetic metals and some other magnets set the film's thinning and inner displacements and each slab's far face, which DFT holds as they are. r²SCAN+rVV10 in our DFT code (PAW, 480 eV, dipole correction) relaxed up to 6 Å on each side of the interface, and the same atoms of each slab alone, for up to three pairs of endings. The values are those of the pair with the highest work of separation less the cost of its two cuts, which is the potential's less what the bare slabs gain in DFT. Band edges are those of the unstrained bulk crystals in HSE06, plus any spin–orbit shift from r²SCAN in VASP, lined up by the atoms' potentials in each slab's middle, and followed to the interface along any field there.", "check_against_measurements": {"summary": "The barriers were compared with published measurements on 249 pairs, whatever face was measured and with a pair's two barriers related by its measured gap, and were 0.45 eV off for electrons and 0.53 for holes (root mean square), with the largest misses on wide gaps. Their differences between two substrates under one metal beat predicting none, though for electrons only narrowly without the gaps of over 5 eV, but those between two metals on one substrate didn't: they were 0.44 eV off against 0.38, though 70% of those measured at 0.2 eV or more had the right sign. The works were compared with those of 62 pairs, mostly from liquid drops on ceramics or glass and then raised by 28% (the median by which the solid metals' calculated surface energies exceed their liquids' measured surface tensions), and were 0.76 J/m² too high on average, most of all on nitrides, SiC and diamond, and their differences were worse than predicting none (1.04 against 0.54 J/m²). The dipole is unchecked. Where two metals' barriers were calculated to differ by 0.65 eV or more, the measured difference was typically a third of that, so a ranking of metals is the calculation's, and may not hold in real contacts. The 25 electron barriers that were calculated at 0.6 eV or less, with 1.5 eV or more for holes, were 0.5 eV too low on average. About a fifth of the library was added after this comparison: most of its magnets, ordered alloys and semimetals, every crystal of over 24 atoms, and those with Pr, Nd or a noble gas. Eleven electron barriers with those metals, seven of them Cr's, were then 0.77 eV off, or 0.43 without Cr on BN, which was 2.2 eV too low. Three more were stopped unfinished.", "properties": {"electron barrier": {"bar": "missed, with an error in a change of substrate of 0.63 eV, against a bar of 0.40 and 1.31 for predicting no change", "least_change_taken_as_resolved": "0.65 eV"}, "hole barrier": {"bar": "missed, with an error in a change of substrate of 0.80 eV, against a bar of 0.40 and 1.71 for predicting no change", "least_change_taken_as_resolved": "0.8 eV"}}, "failed": {"a barrier's change between two metals on one substrate": "an error of 0.44 eV, against a bar of 0.40 and 0.38 for predicting no change", "work of separation": "an error in a change of 1.04 J/m², against a bar of 0.45 and 0.54 for predicting no change"}}, "known_limit": "Against measurements of liquid metals on crystals with a gap, this method's works of separation did worse than predicting no change. They are those of ideal, clean faces, and can be many times the measured ones, above all on diamond, SiC and nitrides. Our DFT code often warns that a k-mesh, which is shifted off Γ, lacks the crystal's symmetry. For 107 bulk crystals with that warning, the HSE06 gaps were within 0.1 eV of VASP's. Its effect on the slabs is untested.", "warnings": ["Spin–orbit coupling may close or invert As₂Te₃'s gap, which these edges don't allow for, so they may be out by a few tenths of an eV.", "Nothing tests how far the two crystals would react in time, or whether this interface could be grown. Other faces, endings or oxygen contents can give very different values."], "caution": "Some of these results are doubtful; see the notes after them.", "substrate": {"formula": "As2Te3", "space_group": "C2/m", "lattice_lengths_A": [14.653, 4.022, 10.022], "face": "(001)", "cells_in_the_ending": 1, "outer_planes_before_relaxing": "As, Te at 1.0 Å, Te at 1.5 Å, As at 3.0 Å", "on_the_relaxed_bare_face": "each element's outermost atom lies at a depth of 0.0 Å for As and 0.8 Å for Te", "hse06_gap_eV": 0.67, "r2scan_rvv10_gap_without_spin_orbit_coupling_eV": 0.57, "spin_orbit_coupling_included": true, "bare_ionisation_energy_eV": 4.89, "bare_electron_affinity_eV": 4.23}, "film": {"formula": "Pd4Se", "space_group": "P-42_1c", "lattice_lengths_A": [5.255, 5.255, 5.677], "face": "(100)", "cells_in_the_ending": 1, "outer_planes_before_relaxing": "Pd, Pd₂ at 0.6 Å, Pd at 1.3 Å, Se at 2.0 Å", "on_the_relaxed_bare_face": "each element's outermost atom lies at a depth of 0.0 Å for Pd and 1.7 Å for Se", "note": "The lattice lengths are the unstrained crystal's, and the bare levels the strained film's.", "bare_work_function_eV": 4.87}, "fit": "3 cells of Pd₄Se(100) on 3 of As₂Te₃(001), with [01-1] along [1-10], in 88.4 Å² and 165 atoms; the film is strained by +1.1% and −2.3% in the plane and +1.0% along its normal", "values": {"electron_barrier_eV": 0.18, "hole_barrier_eV": 0.48, "work_of_separation_J_per_m2": 2.39, "shortest_distance_across_A": 2.39, "interface_dipole_eV": 0.46}, "standard_errors": {}, "definitions": {"electron_barrier_eV": "The substrate's conduction edge less the Fermi level.", "hole_barrier_eV": "The Fermi level less the substrate's valence edge.", "work_of_separation_J_per_m2": "The energy to part the interface into two relaxed slabs, with the film still strained.", "shortest_distance_across_A": "The shortest distance between an atom of the substrate and one of the film.", "interface_dipole_eV": "How far joining raises the film's levels against the substrate's, from where a common vacuum level puts them."}, "search": ["the learned potential PET-MAD, with D3's dispersion, relaxed 32 placings of 2 pairs of endings, and has a work of separation of 2.37 J/m² for this one", "As₂Te₃ ends, before relaxing and in one cell of its face, in As, Te at 1.0 Å, Te at 1.5 Å, As at 3.0 Å", "Pd₄Se ends, before relaxing and in one cell of its face, in Pd, Pd₂ at 0.6 Å, Pd at 1.3 Å, Se at 2.0 Å"], "other_endings": ["in the same DFT with Pd₄Se ending in Se, Pd at 0.7 Å, Pd₂ at 1.3 Å, Pd at 2.0 Å, which ranks 1.50 J/m² behind: electron barrier 0.43 eV, hole barrier 0.24 eV, dipole +0.51 eV and work of separation 0.87 J/m², with a bare work function of 5.16 eV for Pd₄Se and Pd–As nearest across (its joined cell's furthest atom, of Se, moved 1.83 Å; less sure, for a rearranged joined cell and the start of a reaction or of mixing)"], "bonding": "shortest distance across 2.39 Å (Pd–As, the film's atom first); contacts within 1.17 times their covalent radii and 0.7 Å of both atoms' shortest: Pd–As 17.0 per nm² at 2.39–2.66 Å, Pd–Te 21.5 per nm² at 2.58–3.23 Å", "structure": {"cell_A": [[2.011, 7.327, 0.0], [-12.065, 0.0, 0.0], [0.0, 0.0, 56.0]], "symbols": "As Te Te As Te Te As Te Te As As Te Te As Te Te As Te Te As As Te Te As Te Te As Te Te As As Te Te As Te Te As Te Te As As Te Te As Te Te As Te Te As As Te Te As Te Te As Te Te As As Te Te As Te Te As Te Te As As Te Te As Te Te As Te Te As As Te Te As Te Te As Te Te As Se Pd Pd Pd Pd Se Pd Pd Pd Pd Se Pd Pd Pd Pd Se Pd Pd Pd Pd Se Pd Pd Pd Pd Se Pd Pd Pd Pd Se Pd Pd Pd Pd Se Pd Pd Pd Pd Se Pd Pd Pd Pd Se Pd Pd Pd Pd Se Pd Pd Pd Pd Se Pd Pd Pd Pd Se Pd Pd Pd Pd Se Pd Pd Pd Pd Se Pd Pd Pd Pd", "substrate_atoms": 90, "positions_from_the_learned_potential_A": [[-6.02, 6.98, 6.85], [-8.04, 2.1, 7.7], [-8.03, 5.91, 8.29], [-6.04, 1.3, 9.67], [-6.03, 3.81, 10.76], [-8.04, 0.3, 11.42], [-8.04, 2.82, 12.52], [-8.04, 5.44, 13.98], [-6.03, 1.92, 14.45], [-6.03, 4.35, 15.47], [-8.04, 0.54, 16.73], [-8.04, 2.98, 17.75], [-8.04, 6.78, 18.22], [-6.03, 2.07, 19.68], [-6.03, 4.61, 20.77], [-8.04, 1.1, 21.42], [-8.04, 3.63, 22.51], [-8.04, 6.25, 23.96], [-6.03, 2.73, 24.44], [-6.03, 5.16, 25.46], [-8.04, 1.35, 26.72], [-8.04, 3.79, 27.74], [-6.03, 0.26, 28.21], [-6.03, 2.88, 29.67], [-6.08, 5.31, 31.02], [-7.97, 1.77, 31.3], [-8.15, 3.98, 32.77], [-8.65, 5.94, 35.34], [-5.91, 3.56, 34.75], [-7.64, 0.84, 36.27], [-2.0, 6.98, 6.85], [-4.02, 2.1, 7.7], [-4.01, 5.91, 8.29], [-2.01, 1.3, 9.67], [-2.01, 3.81, 10.76], [-4.02, 0.3, 11.42], [-4.02, 2.82, 12.52], [-4.02, 5.44, 13.98], [-2.01, 1.92, 14.45], [-2.01, 4.35, 15.47], [-4.02, 0.54, 16.73], [-4.02, 2.98, 17.75], [-4.02, 6.78, 18.22], [-2.01, 2.07, 19.68], [-2.01, 4.61, 20.77], [-4.02, 1.1, 21.42], [-4.02, 3.63, 22.51], [-4.02, 6.25, 23.96], [-2.01, 2.73, 24.44], [-2.01, 5.16, 25.46], [-4.02, 1.35, 26.72], [-4.02, 3.79, 27.74], [-2.01, 0.26, 28.21], [-2.01, 2.88, 29.67], [-1.91, 5.37, 30.91], [-3.99, 1.92, 31.44], [-4.09, 4.51, 32.6], [-4.34, 7.32, 33.69], [-2.31, 2.68, 35.16], [-3.12, 6.31, 35.8], [-10.04, 6.98, 6.85], [0.0, 2.1, 7.7], [0.01, 5.91, 8.29], [-10.06, 1.3, 9.67], [-10.05, 3.81, 10.76], [-0.0, 0.3, 11.42], [-0.0, 2.82, 12.52], [-0.0, 5.44, 13.98], [-10.05, 1.92, 14.45], [-10.05, 4.35, 15.47], [-0.0, 0.54, 16.73], [-0.0, 2.98, 17.75], [0.0, 6.78, 18.22], [-10.05, 2.07, 19.68], [-10.05, 4.61, 20.77], [-0.0, 1.1, 21.42], [-0.0, 3.63, 22.51], [-0.0, 6.25, 23.96], [-10.05, 2.73, 24.44], [-10.05, 5.16, 25.46], [-0.0, 1.35, 26.72], [-0.0, 3.79, 27.74], [-10.05, 0.26, 28.21], [-10.05, 2.88, 29.67], [-10.14, 5.26, 31.1], [-0.08, 1.74, 31.3], [0.05, 4.11, 32.59], [-0.01, 6.82, 34.38], [-10.07, 2.2, 33.89], [1.1, 4.3, 36.95], [-6.77, 4.01, 49.15], [-8.8, 5.07, 48.29], [-8.03, 2.37, 47.89], [-5.26, 2.72, 47.68], [-6.03, 5.4, 47.29], [-3.11, 2.81, 46.5], [-8.2, 4.27, 45.76], [-6.45, 2.01, 45.22], [-4.6, 4.2, 45.05], [-6.4, 6.38, 44.52], [-6.74, 4.02, 43.83], [-8.94, 5.03, 43.15], [-8.06, 2.35, 42.6], [-5.21, 2.64, 42.39], [-6.06, 5.31, 41.83], [-3.12, 2.84, 41.16], [-8.25, 4.18, 40.49], [-6.41, 1.96, 39.89], [-4.54, 4.28, 39.53], [-6.51, 6.35, 39.19], [-6.76, 3.97, 38.55], [-8.9, 5.17, 37.93], [-8.94, 3.06, 36.12], [-5.69, 2.2, 37.07], [-6.21, 5.67, 36.32], [-11.46, 1.57, 49.15], [-1.43, 2.63, 48.29], [1.36, 7.26, 47.89], [-9.95, 0.28, 47.68], [-10.72, 2.95, 47.29], [-7.81, 0.36, 46.5], [-0.83, 1.83, 45.76], [-9.13, 6.89, 45.22], [-9.29, 1.76, 45.05], [0.97, 3.94, 44.52], [-11.43, 1.58, 43.83], [-1.56, 2.58, 43.15], [1.32, 7.23, 42.6], [-9.9, 0.2, 42.39], [-10.76, 2.85, 41.86], [-7.78, 0.36, 41.15], [-0.95, 1.8, 40.52], [-9.09, 6.94, 40.05], [-9.3, 1.72, 39.62], [0.89, 3.84, 39.27], [-11.64, 1.48, 38.56], [-1.65, 2.69, 37.77], [1.26, 6.85, 36.73], [-9.89, 0.47, 37.11], [0.24, 2.2, 35.83], [-2.08, 6.46, 49.15], [-6.12, 0.19, 48.29], [-3.34, 4.81, 47.89], [-0.57, 5.16, 47.68], [-3.35, 0.51, 47.29], [-10.49, 5.25, 46.5], [-3.51, 6.71, 45.76], [-1.76, 4.45, 45.22], [0.09, 6.64, 45.05], [-3.72, 1.5, 44.52], [-2.05, 6.46, 43.83], [-6.26, 0.14, 43.15], [-3.37, 4.79, 42.6], [-0.52, 5.08, 42.39], [-3.34, 0.46, 41.84], [-10.41, 5.22, 41.23], [-3.51, 6.71, 40.55], [-1.74, 4.48, 39.96], [0.28, 6.6, 39.64], [-3.76, 1.59, 39.12], [-1.9, 6.54, 38.71], [-4.24, 6.93, 37.86], [-3.79, 4.18, 36.76], [-1.06, 4.95, 35.97], [-3.4, 0.63, 36.51]], "relaxed_positions_A": [[-6.02, 6.98, 6.85], [-8.04, 2.1, 7.7], [-8.03, 5.91, 8.29], [-6.04, 1.3, 9.67], [-6.03, 3.81, 10.76], [-8.04, 0.3, 11.42], [-8.04, 2.82, 12.52], [-8.04, 5.44, 13.98], [-6.03, 1.92, 14.45], [-6.03, 4.35, 15.47], [-8.04, 0.54, 16.73], [-8.04, 2.98, 17.75], [-8.04, 6.78, 18.22], [-6.03, 2.07, 19.68], [-6.03, 4.61, 20.77], [-8.04, 1.1, 21.42], [-8.04, 3.63, 22.51], [-8.04, 6.25, 23.96], [-6.03, 2.73, 24.44], [-6.03, 5.16, 25.46], [-8.04, 1.35, 26.72], [-8.04, 3.79, 27.74], [-6.03, 0.26, 28.21], [-6.03, 2.88, 29.67], [-6.2, 5.31, 30.97], [-8.0, 1.7, 31.23], [-8.19, 3.86, 32.82], [-8.26, 5.87, 35.45], [-5.88, 3.6, 34.64], [-7.44, 1.36, 36.31], [-2.0, 6.98, 6.85], [-4.02, 2.1, 7.7], [-4.01, 5.91, 8.29], [-2.01, 1.3, 9.67], [-2.01, 3.81, 10.76], [-4.02, 0.3, 11.42], [-4.02, 2.82, 12.52], [-4.02, 5.44, 13.98], [-2.01, 1.92, 14.45], [-2.01, 4.35, 15.47], [-4.02, 0.54, 16.73], [-4.02, 2.98, 17.75], [-4.02, 6.78, 18.22], [-2.01, 2.07, 19.68], [-2.01, 4.61, 20.77], [-4.02, 1.1, 21.42], [-4.02, 3.63, 22.51], [-4.02, 6.25, 23.96], [-2.01, 2.73, 24.44], [-2.01, 5.16, 25.46], [-4.02, 1.35, 26.72], [-4.02, 3.79, 27.74], [-2.01, 0.26, 28.21], [-2.01, 2.88, 29.67], [-1.95, 5.38, 30.79], [-4.0, 2.01, 31.5], [-4.08, 4.58, 32.42], [-4.69, 7.51, 33.91], [-2.62, 2.73, 35.54], [-3.25, 6.34, 35.8], [-10.04, 6.98, 6.85], [0.0, 2.1, 7.7], [0.01, 5.91, 8.29], [-10.06, 1.3, 9.67], [-10.05, 3.81, 10.76], [-0.0, 0.3, 11.42], [0.0, 2.82, 12.52], [0.0, 5.44, 13.98], [-10.05, 1.92, 14.45], [-10.05, 4.35, 15.47], [0.0, 0.54, 16.73], [0.0, 2.98, 17.75], [0.0, 6.78, 18.22], [-10.05, 2.07, 19.68], [-10.05, 4.61, 20.77], [0.0, 1.1, 21.42], [0.0, 3.63, 22.51], [0.0, 6.25, 23.96], [-10.05, 2.73, 24.44], [-10.05, 5.16, 25.46], [0.0, 1.35, 26.72], [0.0, 3.79, 27.74], [-10.05, 0.26, 28.21], [-10.05, 2.88, 29.67], [-10.17, 5.18, 31.21], [-0.07, 1.68, 31.23], [0.11, 3.88, 32.76], [0.23, 7.01, 34.41], [-10.17, 2.12, 33.97], [0.97, 4.6, 36.99], [-6.76, 3.86, 49.19], [-8.79, 4.92, 48.33], [-8.01, 2.22, 47.93], [-5.25, 2.56, 47.72], [-6.02, 5.24, 47.33], [-3.1, 2.65, 46.55], [-8.18, 4.12, 45.8], [-6.43, 1.85, 45.27], [-4.59, 4.04, 45.09], [-6.39, 6.22, 44.56], [-6.73, 3.86, 43.87], [-8.92, 4.87, 43.19], [-8.05, 2.19, 42.64], [-5.2, 2.48, 42.43], [-6.08, 5.18, 41.88], [-3.05, 2.63, 41.23], [-8.23, 4.06, 40.5], [-6.42, 1.87, 39.99], [-4.57, 4.03, 39.81], [-6.36, 6.22, 39.14], [-6.69, 3.87, 38.59], [-8.81, 5.14, 37.92], [-9.25, 3.18, 36.13], [-5.2, 2.54, 37.0], [-5.76, 5.63, 36.31], [-11.45, 1.42, 49.19], [-1.42, 2.47, 48.33], [1.37, 7.1, 47.93], [-9.94, 0.12, 47.72], [-10.71, 2.8, 47.33], [-7.79, 0.21, 46.55], [-0.81, 1.67, 45.8], [-9.12, 6.74, 45.27], [-9.28, 1.6, 45.09], [0.99, 3.78, 44.56], [-11.42, 1.42, 43.87], [-1.55, 2.43, 43.19], [1.34, 7.08, 42.64], [-9.89, 0.04, 42.43], [-10.75, 2.72, 41.88], [-7.76, 0.2, 41.21], [-0.87, 1.62, 40.56], [-9.05, 6.76, 40.1], [-9.24, 1.57, 39.74], [0.97, 3.7, 39.21], [-11.48, 1.29, 38.6], [-1.58, 2.29, 37.93], [1.6, 7.12, 36.68], [-9.57, 0.51, 37.14], [0.06, 2.5, 35.8], [-2.06, 6.3, 49.19], [-6.11, 0.03, 48.33], [-3.32, 4.66, 47.93], [-0.55, 5.01, 47.72], [-3.34, 0.36, 47.33], [-10.47, 5.09, 46.55], [-3.49, 6.56, 45.8], [-1.74, 4.29, 45.27], [0.1, 6.49, 45.09], [-3.7, 1.34, 44.56], [-2.03, 6.31, 43.87], [-6.24, -0.01, 43.19], [-3.36, 4.64, 42.64], [-0.51, 4.93, 42.43], [-3.36, 0.26, 41.86], [-10.41, 5.06, 41.26], [-3.56, 6.52, 40.54], [-1.68, 4.28, 40.04], [0.3, 6.45, 39.63], [-3.78, 1.36, 39.22], [-1.93, 6.3, 38.75], [-4.14, 7.35, 37.86], [-3.26, 4.47, 37.45], [-1.12, 5.07, 35.63], [-3.29, 0.38, 36.58]], "largest_force_eV_per_A": 0.036}, "notes_on_the_results": {"warnings": ["The joined cell has rearranged, moving an atom of As in As₂Te₃ by 2.9 Å and an atom of Pd in Pd₄Se by 2.0 Å, and another search could end elsewhere.", "The crystals have begun to react or mix, and the values include that. These atoms have lost at least half of their shortest bonds to their own crystal, and are bonded to the other: 2 Te of As₂Te₃ (from As to Pd), 2 As of As₂Te₃ (from Te to Pd) and 1 Pd of Pd₄Se (from Pd to As)."]}, "run_times": ["structure search with the learned potential PET-MAD and D3 (165 atoms): 599 s on 16 vCPUs (AMD EPYC).", "r²SCAN+rVV10 potentials and edges of a bulk crystal in our DFT code (10 atoms): 6 s on 16 vCPUs (AMD EPYC).", "HSE06 band edges of a bulk crystal in our DFT code (10 atoms): 19 s on 16 vCPUs (AMD EPYC).", "r²SCAN+rVV10 relaxation of a slab in our DFT code, 5 runs (75 to 165 atoms): 112 to 1,762 s each on 16 vCPUs (AMD EPYC, Intel Xeon).", "r²SCAN+rVV10 single point of a slab in our DFT code, 2 runs (165 atoms): 194 to 529 s each on 60 vCPUs (AMD EPYC, Intel Xeon).", "r²SCAN+rVV10 single point of a slab in our DFT code, 3 runs (75 to 90 atoms): 122 to 183 s each on 16 vCPUs (AMD EPYC)."]}